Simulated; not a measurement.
{"property": "nucleation of a metal on a surface: a small cluster, flat against heaped", "metal": "Mn", "atoms": 3, "substrate": "Ir(111)", "series": ["Mn clusters on Ir(111), by the number of atoms", "Clusters of 3 atoms on Ir(111), by the metal", "Clusters of 3 Mn atoms, by the substrate"], "slab": "The slab was cut from the bulk crystal, and its lowest 32 atoms are held. Its cell has 64 atoms.", "method": "Plane-wave PAW DFT, with a dipole correction, a 3×3 k-mesh and 0.15 eV of Gaussian smearing, from which the energies are extrapolated to none. r²SCAN+rVV10 (cutoff 570 eV) chose the structures. RPBE (420 eV) and PBEsol (420 eV) relaxed those again wherever they give a value, with no wider search. Each of these has its own lattice constant. In the DFT code each final energy had a search for lower electronic states with collinear spins, which doesn't try every magnetic order. There is no spin–orbit, zero-point or thermal term, and no vibrations were calculated. The free atom is in each method's lowest state, which needn't be the real atom's.", "search": "The learned potentials PET-MAD-S v1.6.0 and PET-OMat-S v1.0.0 (with D3) relaxed 200 random, grown and altered starts, and any that split or came within 4.3 Å of its periodic image was dropped. r²SCAN+rVV10 at 450 eV on a 2×2 k-mesh shifted off Γ began to relax 16 of their low structures, and went on with 9, of which 3 had the full settings. A potential also chose some of the relaxations' steps, but every structure here ends on DFT's own forces (at most 0.06 eV/Å, or 0.08 in the other relaxed methods).", "definitions": "A cluster is heaped if an atom sits on top of others, or stands over 1.2 Å above one and clearly further from the slab, so an upright one counts. Any other is called flat, and can be tilted, puckered or even three-dimensional. Either may be a saddle. One under which a bond of the slab has parted counts apart, as reacted. Reactions, alloying and defects weren't searched for. But for their difference, the energies are of the lower of flat and heaped, and a positive binding is a gain.", "known_errors": "This method missed our own marks against measurements. In r²SCAN+rVV10, dimers' binding on metals had a median error of 47% (0.09 eV; always guessing the measured median gives 34%), too strong in 6 of 14, with the right sign in 10 of 11 changes over 0.1 eV. Lone atoms' binding, nearly all on metals, had a median error of 26% (0.53 eV; always guessing the measured median gives 15%), too strong in 21 of 26, with the right sign in 48 of 62 changes over 0.1 eV. Whether the flat cluster of six is the lower gave the observed wetting in 50 of 59 pairs, and wrongly said 'wets' in 9 and 'does not wet' in 0, while guessing that metals alone are wetted gets 50. No nitride, silica or passivated face was among these. A search of twice the effort from another seed, on 25 random pairs of this sort, ended over 0.1 eV lower for 8 of 129 structures and as much higher for 1 (by at most 1.2 eV, or 11% of that one's binding against free atoms). It found 6 forms that the first hadn't, and missed 3. With a denser mesh (and a metal one layer thicker) or a wider sheet, the binding per atom of 12 clusters of four against free atoms moved by at most 0.09 eV (2%). Heaped less flat moved by at most 0.11 eV (10% of its mean size), but for one case whose new search missed the lowest heap, by 2.0 eV.", "energies_eV": {"binding per atom, against lone adatoms": {"r²SCAN+rVV10": 0.03, "RPBE": 0.05, "PBEsol": 0.09}, "binding of the last atom, against a lone adatom": {"r²SCAN+rVV10": 0.15, "RPBE": 0.17, "PBEsol": 0.26}, "binding per atom, against free atoms": {"r²SCAN+rVV10": 3.98, "RPBE": 3.34, "PBEsol": 4.29}}, "agreement_on_the_sign": {"binding per atom, against lone adatoms": "too close to tell, as a value is within 0.04 eV of zero"}, "forms_not_found": {"heaped": "Of the heaped structures that r²SCAN+rVV10 followed, 5 became flat."}, "structures_in_r²SCAN+rVV10": {"surface_cell_ang": [[10.84, 0.0], [5.42, 9.39]], "flat": {"shape": "planar", "raised_atoms": 0, "distances_between_neighbours_ang": [2.84, 2.84, 2.91], "each_atom's_nearest_in_the_slab_ang": ["Ir 2.52, Ir 2.57, Ir 2.58", "Ir 2.55, Ir 2.55, Ir 2.55", "Ir 2.52, Ir 2.57, Ir 2.58"], "heights_over_the_clean_slab's_highest_atom_but_H_ang": [2.05, 2.04, 2.05], "largest_move_of_a_slab_atom_but_H_ang": 0.09, "bader_charge_e": 1.94, "atoms'_Hirshfeld_moments_muB": [4.4, -4.3, 4.4], "moment_of_the_cell_muB": 4.2, "work_function_eV": 4.18, "binding_within_the_cluster_lifted_off_and_frozen_eV": 1.95, "binding_of_that_frozen_cluster_to_the_slab_eV": 9.99, "distance_to_its_periodic_image_ang": 7.9, "atoms_from_its_middle_ang": ["Mn -1.45 0.81 0.00", "Mn 0.00 -1.63 0.00", "Mn 1.45 0.81 0.00"], "nearest_slab_atoms_ang": ["Ir 2.77 1.57 -2.01", "Ir -2.77 1.57 -2.01", "Ir 0.00 -3.21 -2.00", "Ir -1.41 -0.83 -1.98", "Ir 1.41 -0.83 -1.98", "Ir 0.00 1.60 -1.97"]}}, "lone_adatom": {"binding_against_the_free_atom_eV": {"r²SCAN+rVV10": 3.95, "RPBE": 3.29, "PBEsol": 4.2}, "in_r²SCAN+rVV10": {"each_atom's_nearest_in_the_slab_ang": ["Ir 2.53, Ir 2.53, Ir 2.53"], "heights_over_the_clean_slab's_highest_atom_but_H_ang": [1.97], "largest_move_of_a_slab_atom_but_H_ang": 0.07, "bader_charge_e": 0.83, "atoms'_Hirshfeld_moments_muB": [4.4], "moment_of_the_cell_muB": 4.0, "work_function_eV": 4.69}}, "free_atom's_unpaired_electrons": {"r²SCAN+rVV10": 5.0, "RPBE": 5.0, "PBEsol": 5.0}, "clean_slab_in_r²SCAN+rVV10": {"work_function_eV": 5.57}, "other_runs": "Those of the lone adatom, the clean slab and the other references are in this pair's record of two atoms, and each smaller cluster's in its own.", "run_times": ["search for a cluster's structures on the learned potential PET-MAD-S v1.6.0 (67 atoms): 506 s on 8 vCPUs (AMD EPYC).", "search for a cluster's structures on the learned potential PET-OMat-S v1.0.0 (67 atoms): 162 s on 8 vCPUs (Intel Xeon).", "r²SCAN+rVV10 points of a first look at a cluster (first steps chosen on PET-MAD-S v1.6.0, corrected to them), in the DFT code, 6 runs (67 atoms): 24 to 31 s each on one H100.", "r²SCAN+rVV10 points of a first look at a cluster (first steps chosen on PET-OMat-S v1.0.0, corrected to them), in the DFT code, 10 runs (67 atoms): 20 to 26 s each on one H100.", "r²SCAN+rVV10 points that relax a cluster (first steps chosen on PET-MAD-S v1.6.0, corrected to them), in the DFT code, 3 runs (67 atoms): 26 to 48 s each on one H100.", "r²SCAN+rVV10 points that relax a cluster (first steps chosen on PET-OMat-S v1.0.0, corrected to them), in the DFT code, 4 runs (67 atoms): 62 to 78 s each on one H100.", "r²SCAN+rVV10 points that relax a cluster, with the search for lower states (first steps chosen on PET-MAD-S v1.6.0, corrected to them), in the DFT code (67 atoms): 71 s on one H100.", "r²SCAN+rVV10 points that relax a cluster, with the search for lower states (first steps chosen on PET-OMat-S v1.0.0, corrected to them), in the DFT code, 2 runs (67 atoms): 75 to 93 s each on one H100.", "RPBE points that relax a cluster, with the search for lower states (first steps chosen on PET-MAD-S v1.6.0, corrected to them), in the DFT code (67 atoms): 56 s on one H100.", "PBEsol points that relax a cluster, with the search for lower states (first steps chosen on PET-MAD-S v1.6.0, corrected to them), in the DFT code (67 atoms): 44 s on one H100.", "r²SCAN+rVV10 single points of a cluster lifted off its slab, with the search for lower states, in the DFT code (3 atoms): 12 s on one H100."]}